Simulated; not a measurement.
{"material": "amorphous Sb₁₅Ge₉Se₇₆", "family": "chalcogenide glasses", "design": {"Ge": 9, "As": 0, "Sb": 15, "Si": 0, "Ga": 0, "chalcogens": {"Se": 100}}, "nominal_atomic_percent": {"Sb": 15, "Ge": 9, "Se": 76.0}, "method": "One small cell of this glass. Two learned potentials were used, both NEPs fitted to r²SCAN-D3. The second is the first, fitted further with 1,739 structures of Sb with S, Se or Te. The second quenched this cell from the melt, at the density of its own larger glasses. The first's quench, which is also among the runs, only gave the glass's own record its density. r²SCAN-D3 in the DFT code relaxed the atoms without spin, with the volume held, and HSE06 was run on the result. A gap lies between a cell's highest filled and lowest empty levels at Γ. The gap without tail states leaves about four orbitals per hundred atoms out of each band. The formation energy is from the elements' crystals, with no correction. The quench is many orders of magnitude faster than any real melt's, and the glass has no hydrogen or pores, so a deposited film may be denser or lighter. This composition may crystallise or unmix when it is really melted. The potentials' structures are approximate, which can leave the gaps a little too narrow, and the second's haven't been compared with measurements.", "check_against_measurements": "None of these values has been checked against measurements.", "atoms_in_the_cell": {"Ge": 7, "Sb": 12, "Se": 61}, "shows_crystalline_order": false, "formation_energy_ev_per_atom": -0.087, "r2scan_gap_ev": null, "r2scan_gap_without_tail_states_ev": 1.712, "hse06_gap_ev": null, "hse06_gap_without_tail_states_ev": 2.235, "relaxation": {"converged": true, "largest_force_left_ev_per_angstrom": 0.036}, "structure_from_the_learned_potential": {"cubic_cell_side_angstrom": 13.697, "positions_angstrom": {"Ge": [[10.033, 8.832, 7.618], [9.218, 13.506, 9.154], [1.448, 3.61, 11.64], [4.083, 2.17, 0.204], [9.683, 10.829, 10.722], [2.514, 9.872, 4.428], [2.188, 8.989, 7.364]], "Sb": [[8.179, 5.233, 4.6], [5.104, 6.354, 0.38], [4.464, 9.209, 10.513], [4.285, 13.112, 11.61], [9.69, 2.637, 6.588], [8.537, 7.841, 13.008], [5.281, 7.514, 4.988], [1.614, 10.588, 12.44], [11.652, 3.392, 10.158], [6.075, 5.815, 10.345], [12.023, 9.821, 0.775], [13.59, 0.516, 7.947]], "Se": [[12.891, 5.678, 10.066], [7.683, 8.57, 4.812], [6.361, 1.59, 7.08], [2.774, 1.819, 5.958], [2.963, 0.107, 0.068], [11.317, 10.488, 6.474], [3.796, 3.14, 11.723], [6.443, 1.932, 0.582], [7.795, 11.624, 9.475], [10.07, 0.095, 6.938], [2.478, 0.85, 8.068], [3.754, 7.555, 8.342], [5.138, 10.915, 12.615], [1.051, 3.196, 1.35], [1.34, 8.036, 5.363], [11.934, 2.987, 5.275], [11.495, 6.391, 1.252], [3.208, 10.929, 6.449], [1.105, 11.076, 2.947], [0.73, 9.105, 1.647], [8.431, 2.651, 4.319], [1.886, 0.163, 4.508], [12.003, 7.644, 13.011], [11.995, 0.067, 2.135], [7.014, 5.121, 12.711], [13.245, 3.035, 7.212], [6.445, 8.523, 0.705], [6.47, 13.397, 1.294], [5.815, 5.41, 3.52], [11.162, 9.399, 4.388], [10.479, 4.112, 12.419], [10.596, 8.778, 9.933], [8.212, 5.384, 8.799], [9.152, 10.48, 13.038], [0.319, 9.598, 8.768], [7.73, 9.185, 7.092], [2.167, 12.202, 10.442], [5.006, 13.277, 3.148], [6.704, 12.599, 4.689], [9.351, 7.185, 1.781], [0.99, 8.625, 10.784], [9.479, 11.211, 2.799], [3.667, 7.181, 12.036], [6.163, 1.844, 9.404], [6.838, 5.072, 6.924], [13.572, 13.21, 5.539], [10.13, 13.246, 3.538], [12.908, 11.487, 12.706], [6.902, 8.298, 10.344], [5.765, 13.025, 6.771], [11.716, 7.136, 4.84], [10.696, 6.648, 6.885], [0.789, 4.94, 13.507], [3.291, 3.441, 2.056], [13.536, 1.899, 11.216], [10.156, 2.011, 13.377], [1.38, 4.964, 9.683], [11.059, 12.759, 10.454], [11.51, 2.276, 1.607], [4.333, 9.109, 3.14], [8.361, 1.745, 10.266]]}}, "structure_relaxed_by_dft": {"cubic_cell_side_angstrom": 13.697, "positions_angstrom": {"Ge": [[10.07, 8.885, 7.547], [9.106, 13.414, 9.0], [1.403, 3.767, 11.732], [3.846, 2.195, 0.481], [9.635, 10.872, 10.724], [2.471, 9.574, 4.473], [2.314, 8.74, 7.519]], "Sb": [[8.085, 5.305, 4.765], [5.287, 6.369, 0.415], [4.394, 9.206, 10.713], [4.398, 13.157, 11.907], [9.389, 2.505, 6.592], [8.666, 7.897, 12.99], [5.266, 7.671, 5.172], [1.7, 10.896, 12.471], [11.646, 2.949, 10.378], [6.216, 5.942, 10.383], [12.19, 9.916, 0.639], [0.121, 0.382, 7.481]], "Se": [[12.56, 5.393, 9.978], [7.735, 8.514, 4.78], [6.13, 1.878, 6.895], [2.698, 2.053, 5.379], [2.973, 0.035, 0.374], [11.776, 10.16, 6.41], [3.72, 3.231, 11.991], [6.13, 2.3, 1.204], [7.717, 11.526, 9.43], [9.772, 13.639, 6.742], [2.596, 1.123, 7.554], [3.809, 7.31, 8.529], [5.021, 10.861, 12.854], [0.719, 3.366, 1.499], [1.606, 7.619, 5.513], [11.641, 2.993, 5.385], [11.695, 6.606, 1.464], [3.1, 10.749, 6.429], [0.999, 10.815, 3.082], [0.901, 9.105, 1.427], [8.251, 2.709, 4.28], [2.207, 0.102, 4.246], [12.193, 7.618, 13.079], [11.524, 13.653, 1.344], [7.205, 5.197, 12.692], [13.099, 2.914, 7.216], [6.682, 8.497, 0.869], [6.804, 0.06, 1.112], [5.622, 5.385, 3.961], [11.46, 9.15, 4.321], [10.744, 4.302, 12.436], [10.628, 8.874, 9.86], [8.351, 5.349, 8.925], [9.264, 10.574, 13.028], [0.437, 9.408, 8.89], [7.904, 9.653, 6.87], [2.401, 12.378, 10.426], [5.696, 12.475, 2.719], [6.988, 12.453, 4.714], [9.476, 7.385, 1.797], [1.165, 8.706, 10.996], [9.557, 10.865, 2.998], [3.704, 7.165, 12.23], [6.015, 1.672, 9.212], [6.812, 5.13, 7.101], [13.654, 13.492, 4.952], [9.977, 13.054, 3.094], [12.892, 11.603, 12.53], [6.911, 8.417, 10.55], [5.575, 13.269, 6.375], [11.801, 6.883, 4.943], [10.413, 6.595, 6.843], [0.654, 5.051, 13.588], [2.952, 3.51, 2.229], [0.073, 1.836, 11.338], [9.521, 2.867, 0.133], [1.183, 5.145, 9.797], [10.993, 12.775, 10.282], [11.188, 2.23, 1.675], [4.286, 8.962, 3.096], [8.248, 1.684, 10.01]]}}, "notes_on_the_results": {"why_null": "Values of r2scan_gap_ev and hse06_gap_ev that aren't known to be sound are left out."}, "run_times": ["the first learned potential's quench at 0.5 K/ps in LAMMPS, 4 melts to a run, 4 runs (400 atoms): 6,151 to 6,422 s each on 4 vCPUs (AMD EPYC).", "the second learned potential's quench at 0.5 K/ps in LAMMPS, 16 melts to a run: 7,215 s on 16 vCPUs (AMD EPYC).", "the second learned potential's quench of small cells in LAMMPS, 6 cells to a run: 109 s on 8 vCPUs (Intel Xeon).", "r²SCAN-D3 relaxation of the atoms in the DFT code, 6 cells to a run: 321 s on 16 vCPUs (AMD EPYC).", "HSE06 single point, 6 cells to a run: 295 s on 16 vCPUs (Intel Xeon).", "r²SCAN-D3 single point, 6 cells to a run: 85 s on 16 vCPUs (Intel Xeon)."]}